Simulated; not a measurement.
{"material": "P6₃mc CdS(10-10) on P2₁/c HfO₂(11-1)", "family": "junctions of semiconductors and insulators", "design": {"substrate": "HfO2", "film": "CdS", "fit": 1}, "method": "One abrupt interface between two stoichiometric slabs in vacuum, at 0 K, with the film strained to the substrate. Indices are on the axes of each space group's standard setting. Each crystal was relaxed beforehand in r²SCAN+rVV10 in VASP. The learned potential PET-MAD ranked its faces and endings, and with D3 chose the arrangement, and but for magnetic metals and some other magnets set the film's thinning and inner displacements and each slab's far face, which DFT holds as they are. r²SCAN+rVV10 in our DFT code (PAW, 480 eV, dipole correction) relaxed up to 6 Å on each side of the interface, and the same atoms of each slab alone, for up to three pairs of endings. The values are those of the pair with the highest work of separation less the cost of its two cuts, which is the potential's less what the bare slabs gain in DFT. Band edges are those of the unstrained bulk crystals in HSE06, plus any spin–orbit shift from r²SCAN in VASP, lined up by the atoms' potentials in each slab's middle, and followed to the interface along any field there.", "check_against_measurements": {"summary": "The valence offsets were compared with published measurements on 103 pairs, whatever face was measured, and the conduction offsets on 40, many of them derived from measured gaps. They were 0.91 and 0.93 eV off (root mean square). Half of the valence offsets were within 0.38 eV, but 19 missed by over 1 eV, and the worst by 3.9 eV. Sorted afterwards, those with a face that is said to be made neutral by a partly filled plane, or with a warning of a field, did no better than predicting no change, and those with a gap of over 6 eV were about 1.2 eV off. The work and the dipole are unchecked. About a fifth of the library was added after this comparison: most of its magnets, ordered alloys and semimetals, every crystal of over 24 atoms, and those with Pr, Nd or a noble gas.", "properties": {"valence offset": {"bar": "missed, with a mean error in a change of 0.92 eV, against a bar of 0.35 and 1.76 for predicting no change", "least_change_taken_as_resolved": "0.95 eV"}, "conduction offset": {"bar": "missed, with a mean error in a change of 0.70 eV, against a bar of 0.35 and 1.42 for predicting no change", "least_change_taken_as_resolved": "0.95 eV"}}}, "warnings": ["Nothing tests how far the two crystals would react in time, or whether this interface could be grown. Other faces, endings or oxygen contents can give very different values."], "substrate": {"formula": "HfO2", "space_group": "P2_1/c", "lattice_lengths_A": [5.093, 5.17, 5.267], "face": "(11-1)", "cells_in_the_ending": 1, "outer_planes_before_relaxing": "O, O₂ at 0.5 Å, Hf₂O at 1.0 Å, Hf₂O at 1.4 Å", "on_the_relaxed_bare_face": "each element's outermost atom lies at a depth of 0.0 Å for O and 0.9 Å for Hf", "hse06_gap_eV": 5.67, "r2scan_rvv10_gap_without_spin_orbit_coupling_eV": 4.57, "spin_orbit_coupling_included": true, "bare_ionisation_energy_eV": 7.94, "bare_electron_affinity_eV": 2.28}, "film": {"formula": "CdS", "space_group": "P6_3mc", "lattice_lengths_A": [4.149, 4.149, 6.761], "face": "(10-10)", "cells_in_the_ending": 1, "outer_planes_before_relaxing": "CdS, CdS at 1.2 Å", "on_the_relaxed_bare_face": "each element's outermost atom lies at a depth of 0.0 Å for S and 0.7 Å for Cd", "note": "The lattice lengths are the unstrained crystal's, and the bare levels the strained film's.", "hse06_gap_eV": 2.19, "r2scan_rvv10_gap_without_spin_orbit_coupling_eV": 1.59, "spin_orbit_coupling_included": true, "bare_ionisation_energy_eV": 6.68, "bare_electron_affinity_eV": 4.49}, "fit": "3 cells of CdS(10-10) on 2 of HfO₂(11-1), with [0001] along [101], in 87.2 Å² and 216 atoms; the film is strained by +4.7% and −1.1% in the plane and −2.4% along its normal", "values": {"valence_offset_eV": 1.89, "conduction_offset_eV": -1.59, "work_of_separation_J_per_m2": 0.8, "shortest_distance_across_A": 2.36, "interface_dipole_eV": 0.63, "alignment": "straddling (type I), with the lower conduction edge in CdS and the higher valence edge in CdS"}, "standard_errors": {}, "definitions": {"valence_offset_eV": "The film's valence edge less the substrate's.", "conduction_offset_eV": "The film's conduction edge less the substrate's.", "work_of_separation_J_per_m2": "The energy to part the interface into two relaxed slabs, with the film still strained.", "shortest_distance_across_A": "The shortest distance between an atom of the substrate and one of the film.", "interface_dipole_eV": "How far joining raises the film's levels against the substrate's, from where a common vacuum level puts them."}, "search": ["the learned potential PET-MAD, with D3's dispersion, relaxed 32 placings, and has a work of separation of 0.76 J/m² for this one", "HfO₂ ends, before relaxing and in one cell of its face, in O, O₂ at 0.5 Å, Hf₂O at 1.0 Å, Hf₂O at 1.4 Å", "CdS ends, before relaxing and in one cell of its face, in CdS, CdS at 1.2 Å"], "other_endings": [], "bonding": "shortest distance across 2.36 Å (Cd–O, the film's atom first); contacts within 1.17 times their covalent radii and 0.7 Å of both atoms' shortest: Cd–O 4.6 per nm² at 2.36–2.43 Å, S–Hf 3.4 per nm² at 2.65–2.97 Å", "structure": {"cell_A": [[6.701, 0.0, 0.0], [-0.268, 13.012, 0.0], [0.0, 0.0, 51.84]], "symbols": "O O O Hf O Hf Hf O Hf O O O O O O Hf O Hf Hf O Hf O O O O O O Hf O Hf Hf O Hf O O O O O O Hf O Hf Hf O Hf O O O O O O Hf O Hf Hf O Hf O O O O O O Hf O Hf Hf O Hf O O O O O O Hf O Hf Hf O Hf O O O O O O Hf O Hf Hf O Hf O O O O O O Hf O Hf Hf O Hf O O O O O O Hf O Hf Hf O Hf O O O O O O Hf O Hf Hf O Hf O O O O O O Hf O Hf Hf O Hf O O O Cd S Cd S Cd S Cd S Cd S Cd S Cd S Cd S Cd S Cd S Cd S Cd S Cd S Cd S Cd S Cd S Cd S Cd S Cd S Cd S Cd S Cd S Cd S Cd S Cd S Cd S Cd S Cd S Cd S Cd S Cd S Cd S Cd S Cd S Cd S Cd S", "substrate_atoms": 144, "positions_from_the_learned_potential_A": [[4.36, 2.14, 6.74], [1.39, 1.3, 7.19], [6.09, 4.48, 7.29], [6.1, 2.25, 7.64], [5.95, 0.16, 7.69], [4.46, 5.87, 7.91], [1.16, 5.16, 8.2], [3.08, 4.29, 7.85], [2.99, 2.24, 8.17], [3.2, 0.11, 8.7], [1.01, 3.19, 8.9], [4.91, 2.4, 9.23], [4.22, 6.13, 9.87], [1.46, 5.44, 10.26], [2.74, 2.02, 10.47], [6.17, 6.36, 10.8], [5.99, 4.32, 10.95], [1.23, 3.39, 11.04], [4.69, 2.76, 11.23], [6.63, 1.84, 11.34], [2.94, 6.34, 11.5], [3.19, 4.17, 11.8], [4.45, 0.74, 12.01], [4.88, 6.46, 12.38], [1.02, 3.81, 13.05], [4.93, 3.02, 13.42], [2.71, 6.12, 13.63], [2.96, 3.93, 13.94], [2.76, 1.91, 14.08], [4.7, 1.02, 14.2], [1.47, 0.35, 14.37], [-0.08, 5.97, 14.49], [6.43, 3.94, 14.63], [-0.03, 1.76, 14.94], [4.45, 4.85, 15.15], [1.66, 4.06, 15.52], [4.5, 1.42, 16.19], [1.71, 0.63, 16.56], [6.19, 3.72, 16.77], [6.44, 1.54, 17.08], [2.76, 6.02, 17.22], [4.7, 5.13, 17.34], [1.47, 4.46, 17.51], [3.4, 3.57, 17.63], [3.21, 1.55, 17.77], [-0.03, 5.87, 18.08], [1.23, 2.46, 18.29], [5.15, 1.66, 18.66], [4.5, 5.53, 19.33], [1.71, 4.76, 19.71], [2.97, 1.32, 19.91], [6.42, 5.64, 20.23], [6.22, 3.62, 20.32], [1.47, 2.74, 20.46], [4.94, 2.06, 20.66], [0.2, 1.18, 20.78], [3.23, 5.63, 20.93], [3.44, 3.46, 21.23], [4.71, 0.04, 21.44], [5.18, 5.81, 21.9], [1.2, 3.31, 22.42], [5.23, 2.25, 22.8], [2.97, 5.39, 23.05], [3.21, 3.24, 23.41], [2.98, 1.21, 23.35], [4.96, 0.34, 23.58], [4.87, 6.14, 23.91], [0.28, 5.41, 24.34], [0.06, 3.24, 24.02], [0.18, 1.06, 24.43], [4.85, 4.11, 24.36], [1.88, 3.24, 24.91], [0.87, 8.64, 6.74], [4.61, 7.81, 7.19], [2.6, 10.99, 7.29], [2.61, 8.76, 7.64], [2.46, 6.66, 7.69], [0.97, 12.38, 7.91], [4.37, 11.67, 8.2], [6.29, 10.79, 7.85], [6.2, 8.75, 8.17], [6.42, 6.61, 8.7], [4.22, 9.7, 8.9], [1.43, 8.91, 9.23], [0.74, 12.64, 9.87], [4.67, 11.94, 10.26], [5.95, 8.53, 10.47], [2.68, 12.87, 10.8], [2.51, 10.83, 10.95], [4.45, 9.9, 11.04], [1.2, 9.27, 11.23], [3.14, 8.35, 11.34], [6.16, 12.84, 11.5], [6.41, 10.67, 11.8], [0.97, 7.25, 12.01], [1.39, 12.96, 12.38], [4.24, 10.32, 13.05], [1.45, 9.53, 13.42], [5.93, 12.62, 13.63], [6.17, 10.44, 13.94], [5.98, 8.41, 14.08], [1.21, 7.53, 14.2], [4.68, 6.86, 14.37], [3.14, 12.47, 14.49], [2.94, 10.45, 14.63], [3.19, 8.26, 14.94], [0.97, 11.36, 15.15], [4.88, 10.57, 15.52], [1.02, 7.92, 16.19], [4.93, 7.13, 16.56], [2.71, 10.23, 16.77], [2.96, 8.04, 17.08], [5.98, 12.52, 17.22], [1.21, 11.63, 17.34], [4.68, 10.96, 17.51], [-0.08, 10.08, 17.63], [6.43, 8.05, 17.77], [3.19, 12.37, 18.08], [4.45, 8.96, 18.29], [1.66, 8.17, 18.66], [1.02, 12.03, 19.33], [4.91, 11.24, 19.69], [6.19, 7.81, 19.92], [2.96, 12.15, 20.19], [2.76, 10.13, 20.34], [4.68, 9.23, 20.49], [1.46, 8.59, 20.65], [3.39, 7.66, 20.77], [6.4, 12.15, 20.88], [-0.06, 9.99, 21.18], [1.23, 6.55, 21.48], [1.64, 12.23, 21.78], [4.48, 9.62, 22.49], [1.67, 8.85, 22.8], [6.17, 11.96, 23.0], [6.43, 9.74, 23.36], [6.28, 7.7, 23.74], [1.53, 6.88, 23.5], [1.44, 12.63, 23.7], [3.4, 11.86, 23.99], [3.33, 9.76, 24.22], [3.34, 7.61, 24.29], [1.25, 10.7, 24.47], [5.24, 9.93, 24.95], [4.54, 9.89, 44.44], [0.17, 9.88, 45.1], [0.74, 12.06, 43.97], [3.34, 12.03, 43.91], [4.21, 7.71, 41.47], [0.06, 7.7, 41.5], [0.78, 9.88, 40.39], [3.33, 9.87, 40.44], [4.13, 9.89, 38.03], [-0.02, 9.86, 37.98], [0.73, 12.05, 36.89], [3.29, 12.03, 36.93], [4.17, 7.72, 34.52], [0.03, 7.69, 34.48], [0.78, 9.88, 33.38], [3.33, 9.87, 33.43], [4.13, 9.89, 31.02], [-0.02, 9.86, 30.97], [0.75, 12.04, 29.89], [3.29, 12.05, 29.98], [4.13, 7.77, 27.64], [-0.02, 7.63, 27.43], [0.34, 9.99, 26.56], [2.96, 9.84, 26.84], [4.63, 5.55, 44.44], [0.25, 5.54, 45.1], [0.83, 7.72, 43.97], [3.43, 7.69, 43.91], [4.3, 3.38, 41.47], [0.15, 3.36, 41.5], [0.87, 5.55, 40.39], [3.42, 5.53, 40.44], [4.22, 5.55, 38.03], [0.07, 5.52, 37.98], [0.82, 7.71, 36.89], [3.38, 7.7, 36.93], [4.26, 3.38, 34.52], [0.11, 3.36, 34.48], [0.87, 5.55, 33.38], [3.42, 5.53, 33.43], [4.22, 5.55, 31.02], [0.07, 5.52, 30.97], [0.8, 7.72, 29.83], [3.34, 7.69, 30.05], [4.21, 3.37, 27.43], [0.08, 3.36, 27.52], [1.09, 5.44, 26.58], [3.57, 5.62, 26.5], [4.72, 1.21, 44.44], [0.34, 1.2, 45.1], [0.92, 3.39, 43.97], [3.52, 3.36, 43.91], [4.12, 12.05, 41.47], [-0.03, 12.04, 41.5], [0.96, 1.21, 40.39], [3.51, 1.19, 40.44], [4.31, 1.21, 38.03], [0.16, 1.19, 37.98], [0.91, 3.38, 36.89], [3.47, 3.36, 36.93], [4.08, 12.05, 34.52], [-0.06, 12.03, 34.48], [0.96, 1.21, 33.38], [3.51, 1.19, 33.43], [4.31, 1.21, 31.02], [0.16, 1.19, 30.97], [0.93, 3.37, 29.94], [3.47, 3.35, 29.89], [4.07, 11.99, 27.55], [-0.07, 12.26, 27.52], [1.32, 1.38, 26.53], [3.83, 1.09, 26.27]], "relaxed_positions_A": [[4.36, 2.14, 6.74], [1.39, 1.3, 7.19], [6.09, 4.48, 7.29], [6.1, 2.25, 7.64], [5.95, 0.16, 7.69], [4.46, 5.87, 7.91], [1.16, 5.16, 8.2], [3.08, 4.29, 7.85], [2.99, 2.24, 8.17], [3.2, 0.11, 8.7], [1.01, 3.19, 8.9], [4.91, 2.4, 9.23], [4.22, 6.13, 9.87], [1.46, 5.44, 10.26], [2.74, 2.02, 10.47], [6.17, 6.36, 10.8], [5.99, 4.32, 10.95], [1.23, 3.39, 11.04], [4.69, 2.76, 11.23], [6.63, 1.84, 11.34], [2.94, 6.34, 11.5], [3.19, 4.17, 11.8], [4.45, 0.74, 12.01], [4.88, 6.46, 12.38], [1.02, 3.81, 13.05], [4.93, 3.02, 13.42], [2.71, 6.12, 13.63], [2.96, 3.93, 13.94], [2.76, 1.91, 14.08], [4.7, 1.02, 14.2], [1.47, 0.35, 14.37], [-0.08, 5.97, 14.49], [6.43, 3.94, 14.63], [-0.03, 1.76, 14.94], [4.45, 4.85, 15.15], [1.66, 4.06, 15.52], [4.5, 1.42, 16.19], [1.71, 0.63, 16.56], [6.19, 3.72, 16.77], [6.44, 1.54, 17.08], [2.76, 6.02, 17.22], [4.7, 5.13, 17.34], [1.47, 4.46, 17.51], [3.4, 3.57, 17.63], [3.21, 1.55, 17.77], [-0.03, 5.87, 18.08], [1.23, 2.46, 18.29], [5.15, 1.66, 18.66], [4.5, 5.53, 19.33], [1.71, 4.76, 19.71], [2.97, 1.32, 19.91], [6.43, 5.64, 20.23], [6.22, 3.62, 20.3], [1.47, 2.74, 20.46], [4.94, 2.07, 20.66], [0.2, 1.18, 20.79], [3.23, 5.63, 20.92], [3.45, 3.46, 21.23], [4.71, 0.04, 21.44], [5.19, 5.8, 21.89], [1.2, 3.34, 22.4], [5.23, 2.26, 22.79], [2.97, 5.4, 23.05], [3.21, 3.24, 23.41], [2.98, 1.21, 23.3], [4.97, 0.35, 23.58], [4.87, 6.15, 23.91], [0.28, 5.42, 24.34], [0.06, 3.25, 24.0], [0.19, 1.07, 24.43], [4.85, 4.11, 24.35], [1.87, 3.24, 24.9], [0.87, 8.64, 6.74], [4.61, 7.81, 7.19], [2.6, 10.99, 7.29], [2.61, 8.76, 7.64], [2.46, 6.66, 7.69], [0.97, 12.38, 7.91], [4.37, 11.67, 8.2], [6.29, 10.79, 7.85], [6.2, 8.75, 8.17], [6.42, 6.61, 8.7], [4.22, 9.7, 8.9], [1.43, 8.91, 9.23], [0.74, 12.64, 9.87], [4.67, 11.94, 10.26], [5.95, 8.53, 10.47], [2.68, 12.87, 10.8], [2.51, 10.83, 10.95], [4.45, 9.9, 11.04], [1.2, 9.27, 11.23], [3.14, 8.35, 11.34], [6.16, 12.84, 11.5], [6.41, 10.67, 11.8], [0.97, 7.25, 12.01], [1.39, 12.96, 12.38], [4.24, 10.32, 13.05], [1.45, 9.53, 13.42], [5.93, 12.62, 13.63], [6.17, 10.44, 13.94], [5.98, 8.41, 14.08], [1.21, 7.53, 14.2], [4.68, 6.86, 14.37], [3.14, 12.47, 14.49], [2.94, 10.45, 14.63], [3.19, 8.26, 14.94], [0.97, 11.36, 15.15], [4.88, 10.57, 15.52], [1.02, 7.92, 16.19], [4.93, 7.13, 16.56], [2.71, 10.23, 16.77], [2.96, 8.04, 17.08], [5.98, 12.52, 17.22], [1.21, 11.63, 17.34], [4.68, 10.96, 17.51], [-0.08, 10.08, 17.63], [6.43, 8.05, 17.77], [3.19, 12.37, 18.08], [4.45, 8.96, 18.29], [1.66, 8.17, 18.66], [1.02, 12.03, 19.33], [4.91, 11.25, 19.69], [6.19, 7.81, 19.92], [2.96, 12.15, 20.2], [2.76, 10.12, 20.32], [4.68, 9.23, 20.49], [1.46, 8.6, 20.65], [3.4, 7.66, 20.78], [6.4, 12.16, 20.88], [-0.06, 9.99, 21.17], [1.23, 6.55, 21.48], [1.65, 12.22, 21.78], [4.48, 9.66, 22.47], [1.67, 8.86, 22.79], [6.17, 11.98, 23.0], [6.43, 9.75, 23.35], [6.28, 7.71, 23.71], [1.53, 6.88, 23.49], [1.44, 12.64, 23.69], [3.4, 11.87, 23.98], [3.33, 9.78, 24.21], [3.35, 7.63, 24.26], [1.25, 10.7, 24.47], [5.24, 9.94, 24.93], [4.53, 9.9, 44.45], [0.16, 9.89, 45.11], [0.73, 12.07, 43.98], [3.33, 12.04, 43.92], [4.2, 7.73, 41.48], [0.05, 7.71, 41.51], [0.77, 9.89, 40.4], [3.32, 9.88, 40.45], [4.12, 9.9, 38.04], [-0.03, 9.87, 37.99], [0.72, 12.06, 36.9], [3.28, 12.05, 36.94], [4.16, 7.73, 34.53], [0.02, 7.7, 34.49], [0.77, 9.89, 33.39], [3.32, 9.88, 33.44], [4.12, 9.9, 31.03], [-0.03, 9.87, 30.98], [0.75, 12.05, 29.9], [3.29, 12.06, 29.97], [4.12, 7.78, 27.64], [-0.03, 7.64, 27.42], [0.34, 10.0, 26.56], [2.96, 9.85, 26.84], [4.62, 5.56, 44.45], [0.24, 5.55, 45.11], [0.82, 7.74, 43.98], [3.42, 7.71, 43.92], [4.29, 3.39, 41.48], [0.14, 3.37, 41.51], [0.86, 5.56, 40.4], [3.41, 5.54, 40.45], [4.21, 5.56, 38.04], [0.06, 5.54, 37.99], [0.81, 7.73, 36.9], [3.37, 7.71, 36.94], [4.25, 3.39, 34.53], [0.1, 3.37, 34.49], [0.86, 5.56, 33.39], [3.41, 5.54, 33.44], [4.21, 5.56, 31.03], [0.06, 5.54, 30.98], [0.79, 7.73, 29.84], [3.33, 7.7, 30.05], [4.22, 3.38, 27.41], [0.09, 3.36, 27.53], [1.08, 5.45, 26.57], [3.57, 5.64, 26.47], [4.71, 1.23, 44.45], [0.33, 1.22, 45.11], [0.91, 3.4, 43.98], [3.51, 3.37, 43.92], [4.11, 12.06, 41.48], [-0.04, 12.05, 41.51], [0.95, 1.22, 40.4], [3.5, 1.2, 40.45], [4.3, 1.22, 38.04], [0.15, 1.2, 37.99], [0.9, 3.39, 36.9], [3.46, 3.37, 36.94], [4.07, 12.07, 34.53], [-0.07, 12.04, 34.49], [0.95, 1.22, 33.39], [3.5, 1.2, 33.44], [4.3, 1.22, 31.03], [0.15, 1.2, 30.98], [0.93, 3.38, 29.97], [3.47, 3.36, 29.88], [4.07, 12.01, 27.54], [-0.07, 12.28, 27.51], [1.32, 1.41, 26.51], [3.84, 1.11, 26.22]], "largest_force_eV_per_A": 0.066}, "run_times": ["structure search with the learned potential PET-MAD and D3 (216 atoms): 405 s on 16 vCPUs (AMD EPYC).", "r²SCAN+rVV10 potentials and edges of a bulk crystal in our DFT code, 2 runs (4 to 12 atoms): 5 to 13 s each on 16 vCPUs (AMD EPYC, Intel Xeon).", "HSE06 band edges of a bulk crystal in our DFT code, 2 runs (4 to 12 atoms): 9 to 23 s each on 16 vCPUs (AMD EPYC, Intel Xeon).", "r²SCAN+rVV10 relaxation of a slab in our DFT code, 3 runs (72 to 216 atoms): 69 to 1,597 s each on 16 vCPUs (AMD EPYC).", "r²SCAN+rVV10 single point of a slab in our DFT code, 3 runs (72 to 216 atoms): 86 to 440 s each on 16 vCPUs (AMD EPYC)."]}